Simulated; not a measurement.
{"formula": "SrPdIn2Sn", "space_group": "I4mm", "property": "plasma frequency and Fermi velocity", "method": {"name": "r²SCAN", "program": "The DFT code and BoltzTraP2 26.3.1", "known_error": "In our tests on 28 metals, its plasma frequencies missed the measured ones by 13% in the median and were mostly too high, most of all in the magnets Fe and FeSn, at 1.7 and 2.6 times the measured."}, "notes": ["BoltzTraP2 interpolated the bands from 153 irreducible k-points. The sums over the Fermi surface are at 300 K, without spin–orbit coupling. The plasma frequency is Drude's, unscreened. All electrons are taken to have one mean free path λ, which isn't calculated. Correlations that make electrons heavier are left out."], "structure": {"cell": {"a": 4.593, "c": 12.19}, "sites": [["Sr", "2a", 0, 0, 0], ["Pd", "2a", 0, 0, 0.3816], ["In", "4b", 0, 0.5, 0.2632], ["Sn", "2a", 0, 0, 0.5989]], "relaxed_in": "r²SCAN", "starting_structure": "a guess, made by putting other elements into another crystal's structure, and relaxing or resizing it with learned potentials"}, "values": {"plasma_frequency_eV": 5.17, "rms_fermi_velocity_1e5_m_per_s": 8.77, "resistivity_times_mean_free_path_1e-16_ohm_m2": 16.4, "lowest_plasma_frequency_eV": 5.1, "highest_plasma_frequency_eV": 5.21, "resistivity_times_mean_free_path_along_best_axis_1e-16_ohm_m2": 16.4, "resistivity_times_mean_free_path_along_worst_axis_1e-16_ohm_m2": 16.6}, "ground_state": {"method": "r²SCAN", "program": "dft", "energy_above_hull_meV_per_atom": 0, "magnetic_order": "none"}, "notes_on_the_results": {"notes": ["The plasma frequency is 5.21 eV in the ab plane and 5.10 along c, with a root mean square of 5.17. On their own k-mesh, these sums have 0.34 states per eV and atom at the Fermi level.", "The resistivity times λ is 16.4 × 10⁻¹⁶ Ω m² in the ab plane and 16.6 along c, with a harmonic mean of 16.4."]}, "run_times": {"this_property": ["r²SCAN single point with band energies, 3 runs (5 atoms, 400 k-points): from 17 s (bands at 65 k-points) to 53 s (bands at 320 k-points) on 4 vCPUs (AMD EPYC), summing to 1.9 min.", "BoltzTraP2, band interpolation and Boltzmann transport, 2 runs (5 atoms, 3 bands): 9 s (65 irreducible k-points) and 9 s (153 irreducible k-points) on 4 vCPUs (Intel Xeon).", "Together these used 8.6 vCPU-minutes."]}}